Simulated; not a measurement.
{"material": "amorphous Sb₁₆Ge₈Si₅Se₇₁", "family": "chalcogenide glasses", "design": {"Ge": 8, "As": 0, "Sb": 16, "Si": 5, "Ga": 0, "chalcogens": {"Se": 100}}, "nominal_atomic_percent": {"Sb": 16, "Ge": 8, "Si": 5, "Se": 71.0}, "method": "One small cell of this glass. Two learned potentials were used, both NEPs fitted to r²SCAN-D3. The second is the first, fitted further with 1,739 structures of Sb with S, Se or Te. The second quenched this cell from the melt, at the density of its own larger glasses. The first's quench, which is also among the runs, only gave the glass's own record its density. r²SCAN-D3 in the DFT code relaxed the atoms without spin, with the volume held, and HSE06 was run on the result. A gap lies between a cell's highest filled and lowest empty levels at Γ. The gap without tail states leaves about four orbitals per hundred atoms out of each band. The formation energy is from the elements' crystals, with no correction. The quench is many orders of magnitude faster than any real melt's, and the glass has no hydrogen or pores, so a deposited film may be denser or lighter. This composition may crystallise or unmix when it is really melted. The potentials' structures are approximate, which can leave the gaps a little too narrow, and the second's haven't been compared with measurements.", "check_against_measurements": "None of these values has been checked against measurements.", "atoms_in_the_cell": {"Ge": 6, "Sb": 14, "Se": 58, "Si": 4}, "shows_crystalline_order": false, "formation_energy_ev_per_atom": -0.179, "r2scan_gap_ev": null, "r2scan_gap_without_tail_states_ev": 1.916, "hse06_gap_ev": null, "hse06_gap_without_tail_states_ev": 2.465, "relaxation": {"converged": true, "largest_force_left_ev_per_angstrom": 0.037}, "structure_from_the_learned_potential": {"cubic_cell_side_angstrom": 13.765, "positions_angstrom": {"Ge": [[2.061, 0.356, 7.993], [4.534, 7.357, 6.786], [9.905, 1.746, 5.217], [0.103, 6.892, 7.722], [7.2, 6.795, 4.373], [7.995, 10.943, 9.55]], "Sb": [[10.253, 8.605, 9.136], [4.557, 3.058, 6.848], [11.19, 13.267, 10.293], [8.632, 13.334, 13.405], [2.714, 0.057, 2.884], [8.331, 5.033, 11.783], [0.694, 10.935, 10.103], [13.085, 13.603, 13.574], [11.353, 12.051, 5.918], [11.433, 4.765, 9.723], [5.746, 5.804, 0.664], [5.877, 7.467, 10.314], [5.29, 9.802, 3.87], [11.84, 8.327, 4.979]], "Se": [[0.79, 1.717, 2.282], [5.741, 12.316, 4.468], [2.226, 5.053, 1.714], [11.731, 5.902, 7.414], [4.708, 9.684, 6.387], [5.596, 10.885, 9.528], [2.838, 6.415, 5.372], [0.543, 7.312, 10.056], [3.808, 0.427, 9.622], [2.801, 2.312, 12.878], [5.821, 4.974, 11.23], [5.478, 11.84, 11.693], [5.962, 10.004, 13.072], [4.343, 2.048, 2.456], [6.75, 1.61, 6.808], [4.106, 2.746, 9.391], [8.864, 9.434, 11.173], [12.448, 2.152, 12.543], [6.58, 13.256, 2.486], [3.698, 7.154, 8.984], [12.221, 6.876, 11.089], [1.567, 4.09, 11.989], [11.466, 2.768, 3.733], [0.515, 13.271, 11.231], [1.227, 9.725, 13.368], [7.241, 3.722, 1.209], [13.483, 7.097, 3.346], [2.923, 1.213, 5.955], [12.53, 7.592, 1.255], [13.126, 3.466, 5.221], [1.45, 11.853, 7.767], [9.873, 1.173, 1.298], [2.963, 12.879, 0.433], [6.683, 6.269, 6.658], [0.288, 1.865, 8.566], [10.742, 4.777, 0.474], [1.651, 5.202, 6.985], [2.781, 10.627, 1.108], [7.768, 9.075, 4.17], [10.702, 1.81, 7.455], [10.938, 12.132, 12.712], [7.937, 7.26, 0.586], [8.978, 5.54, 9.331], [13.031, 9.863, 0.89], [8.754, 10.021, 7.498], [8.573, 13.221, 9.793], [5.212, 6.282, 3.215], [8.916, 2.475, 11.663], [0.109, 8.929, 6.534], [9.255, 5.692, 3.746], [4.469, 8.351, 12.351], [2.108, 5.924, 13.304], [9.52, 13.297, 4.567], [13.372, 13.643, 5.378], [11.828, 10.624, 3.812], [11.877, 10.896, 9.28], [8.064, 11.675, 1.585], [7.758, 2.799, 5.037]], "Si": [[2.543, 2.825, 1.314], [12.835, 1.686, 6.645], [10.395, 2.648, 13.415], [8.779, 5.352, 1.539]]}}, "structure_relaxed_by_dft": {"cubic_cell_side_angstrom": 13.765, "positions_angstrom": {"Ge": [[2.282, 0.182, 8.274], [4.516, 7.066, 6.67], [9.773, 1.532, 5.446], [0.135, 7.566, 7.137], [7.181, 7.059, 4.405], [8.207, 10.909, 9.768]], "Sb": [[10.431, 8.455, 9.493], [4.752, 2.997, 7.03], [11.675, 13.327, 10.756], [8.429, 13.325, 13.432], [2.72, 13.72, 3.273], [9.398, 5.574, 11.791], [0.775, 10.718, 9.983], [12.746, 13.708, 0.526], [11.19, 11.937, 5.492], [11.408, 4.837, 8.803], [5.806, 6.412, 0.193], [5.912, 7.545, 9.98], [5.103, 9.743, 3.972], [11.875, 8.616, 4.171]], "Se": [[0.892, 1.744, 2.395], [5.597, 12.469, 4.001], [2.197, 5.039, 1.756], [11.61, 6.874, 7.078], [4.338, 9.404, 6.5], [5.816, 11.058, 9.535], [2.97, 5.981, 5.212], [0.828, 8.223, 9.302], [3.764, 0.756, 10.012], [3.385, 2.334, 13.211], [6.413, 5.491, 11.521], [5.279, 11.811, 11.667], [5.141, 9.754, 12.909], [4.433, 1.847, 2.768], [7.002, 1.861, 7.606], [3.861, 3.048, 9.452], [8.861, 9.357, 11.454], [12.291, 2.114, 12.942], [5.895, 11.984, 1.697], [3.938, 6.281, 8.837], [12.111, 5.712, 11.084], [1.725, 3.714, 12.238], [11.383, 2.571, 4.024], [0.33, 12.996, 12.241], [1.583, 9.379, 13.605], [6.834, 4.185, 1.115], [13.261, 7.421, 2.324], [3.248, 0.988, 6.271], [12.136, 7.747, 0.319], [12.945, 3.29, 5.649], [2.092, 11.635, 7.909], [9.339, 1.375, 1.393], [2.882, 12.5, 0.948], [6.752, 6.287, 6.609], [0.247, 1.377, 8.742], [10.634, 4.765, 0.848], [1.316, 5.503, 6.864], [2.106, 10.424, 1.837], [7.669, 9.371, 4.291], [10.774, 0.99, 7.549], [10.797, 12.229, 13.024], [8.112, 7.541, 0.738], [9.034, 5.938, 9.155], [13.069, 9.825, 13.304], [8.928, 9.73, 7.81], [8.881, 13.106, 10.077], [5.142, 6.797, 3.299], [9.045, 2.983, 11.636], [0.33, 9.189, 5.455], [9.09, 5.732, 3.853], [3.929, 8.465, 11.401], [2.464, 5.669, 13.236], [9.185, 13.254, 4.467], [13.382, 13.366, 5.276], [11.723, 10.956, 3.128], [12.088, 11.209, 9.249], [8.196, 11.403, 1.36], [8.073, 3.1, 5.873]], "Si": [[2.721, 2.793, 1.574], [12.895, 1.259, 6.743], [10.206, 2.735, 13.587], [8.591, 5.524, 1.645]]}}, "notes_on_the_results": {"why_null": "Values of r2scan_gap_ev and hse06_gap_ev that aren't known to be sound are left out."}, "run_times": ["the first learned potential's quench at 0.5 K/ps in LAMMPS, 4 melts to a run, 4 runs (400 atoms): 5,887 to 6,100 s each on 4 vCPUs (AMD EPYC).", "the second learned potential's quench at 0.5 K/ps in LAMMPS, 16 melts to a run: 5,983 s on 16 vCPUs (AMD EPYC).", "the second learned potential's quench of small cells in LAMMPS, 6 cells to a run: 122 s on 8 vCPUs (AMD EPYC).", "r²SCAN-D3 relaxation of the atoms in the DFT code, 6 cells to a run: 990 s on 16 vCPUs (Intel Xeon).", "HSE06 single point, 6 cells to a run: 171 s on 16 vCPUs (AMD EPYC).", "r²SCAN-D3 single point, 6 cells to a run: 71 s on 16 vCPUs (AMD EPYC)."]}